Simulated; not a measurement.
{"formula": "FrCm2Cl8", "space_group": "Cmmm", "property": "Bader charges", "method": {"name": "r²SCAN+rVV10, with Bader's analysis of the density", "program": "our DFT code", "known_error": "In our tests on over 100 crystals, our DFT code's and VASP's mean charges of an element differed by 0.01 e in the median, and by about 0.3 e at most, in perchlorates, where our DFT code's match a calculation with all the electrons."}, "notes": ["Sites are numbered by element in the order of the structure's list, and are given only where an element's atoms differ by 0.05 e or more.", "A Bader charge is not an oxidation state: in a salt it's usually smaller, and in an alloy it also counts how the atoms share the space.", "Our own script averages the atoms' charges, and gives any maximum of the density on a bond between two like atoms of a non-metal or metalloid to those atoms.", "Electrons between the atoms, as in an electride, count as an atom's unless the density has a maximum there.", "The values leave out spin–orbit coupling.", "The remaining notes are on the crystal's structure and ground state.", "Nearly all the compounds of Cm and Fr from which the hull is built are copies of like elements' compounds, so a missing competing phase is likelier than usual.", "Without a U, r²SCAN+rVV10 can turn an insulating oxide or halide with moments into a metal."], "caution": "The crystal's structure or ground state is in some doubt; see the notes after the results.", "values": {"mean_charges_e": {"Fr": 0.9, "Cm": 2.07, "Cl": -0.63}, "charges_of_unlike_sites_e": {"Cl1": -0.71, "Cl2": -0.38, "Cl3": -0.72}, "mean_basin_volumes_Å3": {"Fr": 41.6, "Cm": 18.2, "Cl": 28.9}}, "structure": {"cell": {"a": 8.493, "b": 13.748, "c": 5.323}, "sites": [["Fr", "2a", 0, 0, 0], ["Cm", "4j", 0, 0.305, 0.5], ["Cl", "4i", 0, 0.2638, 0], ["Cl", "4l", 0, 0.5, 0.2474], ["Cl", "8q", 0.1915, 0.1363, 0.5]], "relaxed_in": "r²SCAN+rVV10", "starting_structure": "a guess, made by putting other elements into another crystal's structure, with its cell estimated from like compounds, by learned potentials and a fit to DFT's volumes"}, "ground_state": {"method": "r²SCAN+rVV10", "program": "our DFT code", "energy_above_hull_meV_per_atom": 18, "magnetic_order": "antiferromagnetic"}, "notes_on_the_results": {"notes": ["The remaining notes are on the crystal's structure and ground state.", "The crystal's relaxation began in space group C2/m with 11 atoms in the primitive cell, and ended within 0.03 Å of the higher symmetry of space group Cmmm.", "The ground state's Fermi level lies about 1.4 eV below a gap of about 1.9 eV, with 1 hole between them for every 11 atoms.", "r²SCAN+rVV10 can choose the wrong magnetic order in a metal."]}, "run_times": {"this_property": ["Our DFT code, r²SCAN+rVV10 single point with Bader charges (22 atoms, 150 k-points, spin-polarised): 7.9 min on 16 vCPUs (Intel Xeon)."]}}